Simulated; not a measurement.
{"material": "P6/mmm TiB₂(10-11) on P-4m2 InGaAs₂(100) [zincblende (110)]", "family": "metals on semiconductors and insulators", "design": {"substrate": "InGaAs2", "film": "TiB2", "fit": 1}, "method": "One abrupt interface between two stoichiometric slabs in vacuum, at 0 K, with the film strained to the substrate. Indices are on the axes of each space group's standard setting. Each crystal was relaxed beforehand in r²SCAN+rVV10 in VASP. The learned potential PET-MAD ranked its faces and endings, and with D3 chose the arrangement, and but for magnetic metals and some other magnets set the film's thinning and inner displacements and each slab's far face, which DFT holds as they are. r²SCAN+rVV10 in our DFT code (PAW, 480 eV, dipole correction) relaxed up to 6 Å on each side of the interface, and the same atoms of each slab alone, for up to three pairs of endings. The values are those of the pair with the highest work of separation less the cost of its two cuts, which is the potential's less what the bare slabs gain in DFT. Band edges are those of the unstrained bulk crystals in HSE06, plus any spin–orbit shift from r²SCAN in VASP, lined up by the atoms' potentials in each slab's middle, and followed to the interface along any field there.", "check_against_measurements": {"summary": "The barriers were compared with published measurements on 249 pairs, whatever face was measured and with a pair's two barriers related by its measured gap, and were 0.45 eV off for electrons and 0.53 for holes (root mean square), with the largest misses on wide gaps. Their differences between two substrates under one metal beat predicting none, though for electrons only narrowly without the gaps of over 5 eV, but those between two metals on one substrate didn't: they were 0.44 eV off against 0.38, though 70% of those measured at 0.2 eV or more had the right sign. The works were compared with those of 62 pairs, mostly from liquid drops on ceramics or glass and then raised by 28% (the median by which the solid metals' calculated surface energies exceed their liquids' measured surface tensions), and were 0.76 J/m² too high on average, most of all on nitrides, SiC and diamond, and their differences were worse than predicting none (1.04 against 0.54 J/m²). The dipole is unchecked. Where two metals' barriers were calculated to differ by 0.65 eV or more, the measured difference was typically a third of that, so a ranking of metals is the calculation's, and may not hold in real contacts. The 25 electron barriers that were calculated at 0.6 eV or less, with 1.5 eV or more for holes, were 0.5 eV too low on average. About a fifth of the library was added after this comparison: most of its magnets, ordered alloys and semimetals, every crystal of over 24 atoms, and those with Pr, Nd or a noble gas. Eleven electron barriers with those metals, seven of them Cr's, were then 0.77 eV off, or 0.43 without Cr on BN, which was 2.2 eV too low. Three more were stopped unfinished.", "properties": {"electron barrier": {"bar": "missed, with an error in a change of substrate of 0.63 eV, against a bar of 0.40 and 1.31 for predicting no change", "least_change_taken_as_resolved": "0.65 eV"}, "hole barrier": {"bar": "missed, with an error in a change of substrate of 0.80 eV, against a bar of 0.40 and 1.71 for predicting no change", "least_change_taken_as_resolved": "0.8 eV"}}, "failed": {"a barrier's change between two metals on one substrate": "an error of 0.44 eV, against a bar of 0.40 and 0.38 for predicting no change", "work of separation": "an error in a change of 1.04 J/m², against a bar of 0.45 and 0.54 for predicting no change"}}, "known_limit": "Against measurements of liquid metals on crystals with a gap, this method's works of separation did worse than predicting no change. They are those of ideal, clean faces, and can be many times the measured ones, above all on diamond, SiC and nitrides.", "warnings": ["Under this face, InGaAs₂'s ordered cell has planes with unlike shares of In and Ga, where a random alloy's are alike. So its bare levels and the values belong to this ordering and ending, and needn't be the alloy's.", "InGaAs₂ is a small ordered cell, which stands for a crystal whose mixed atoms are usually disordered. Its gap and band edges may differ from a random one's by a few tenths of an eV.", "Nothing tests how far the two crystals would react in time, or whether this interface could be grown. Other faces, endings or oxygen contents can give very different values."], "caution": "Some of these results are doubtful; see the notes after them.", "substrate": {"formula": "InGaAs2", "space_group": "P-4m2", "lattice_lengths_A": [4.129, 4.129, 5.929], "face": "(100)", "cells_in_the_ending": 1, "outer_planes_before_relaxing": "GaAs, InAs at 2.1 Å", "on_the_relaxed_bare_face": "each element's outermost atom lies at a depth of 0.0 Å for As, 0.8 Å for Ga and 2.2 Å for In", "hse06_gap_eV": 0.56, "r2scan_rvv10_gap_without_spin_orbit_coupling_eV": 0.33, "spin_orbit_coupling_included": true, "bare_ionisation_energy_eV": 5.18, "bare_electron_affinity_eV": 4.62}, "film": {"formula": "TiB2", "space_group": "P6/mmm", "lattice_lengths_A": [3.026, 3.026, 3.219], "face": "(10-11)", "cells_in_the_ending": 1, "outer_planes_before_relaxing": "B, Ti at 0.3 Å, B at 0.7 Å, B at 2.0 Å", "on_the_relaxed_bare_face": "each element's outermost atom lies at a depth of 0.0 Å for B and 0.3 Å for Ti", "note": "The lattice lengths are the unstrained crystal's, and the bare levels the strained film's.", "bare_work_function_eV": 4.61}, "fit": "4 cells of TiB₂(10-11) on 2 of InGaAs₂(100), with [1-210] along [001], in 49.0 Å² and 120 atoms; the film is strained by −0.5% and −2.1% in the plane and +0.4% along its normal", "values": {"electron_barrier_eV": -0.16, "hole_barrier_eV": 0.72, "work_of_separation_J_per_m2": 1.71, "shortest_distance_across_A": 2.07, "interface_dipole_eV": 0.15}, "standard_errors": {"electron_barrier_eV": 0.2, "hole_barrier_eV": 0.2, "interface_dipole_eV": 0.2}, "definitions": {"electron_barrier_eV": "The substrate's conduction edge less the Fermi level.", "hole_barrier_eV": "The Fermi level less the substrate's valence edge.", "work_of_separation_J_per_m2": "The energy to part the interface into two relaxed slabs, with the film still strained.", "shortest_distance_across_A": "The shortest distance between an atom of the substrate and one of the film.", "interface_dipole_eV": "How far joining raises the film's levels against the substrate's, from where a common vacuum level puts them.", "standard_errors": "Rough allowances for tied endings, a field in a slab, charge in r²SCAN's bands or a semimetal's gap on the k-mesh. They aren't statistical, and leave out the method's own error."}, "search": ["the learned potential PET-MAD, with D3's dispersion, relaxed 32 placings of 2 pairs of endings, and has a work of separation of 1.99 J/m² for this one", "InGaAs₂ ends, before relaxing and in one cell of its face, in GaAs, InAs at 2.1 Å", "TiB₂ ends, before relaxing and in one cell of its face, in B, Ti at 0.3 Å, B at 0.7 Å, B at 2.0 Å", "InGaAs₂'s indices are on its ordered cell's axes, and its (100) is the (110) face of its parent zincblende"], "other_endings": ["in the same DFT with InGaAs₂ ending in InAs, GaAs at 2.1 Å, which ranks 0.18 J/m² behind: electron barrier −0.27 eV, hole barrier 0.83 eV, dipole +0.47 eV and work of separation 1.54 J/m², with a bare ionisation energy of 4.96 eV for InGaAs₂ and B–As nearest across (its joined cell's furthest atom, of As, moved 0.84 Å; less sure, for charge in r²SCAN's own bands and a negative barrier)"], "bonding": "shortest distance across 2.07 Å (B–As, the film's atom first); contacts within 1.17 times their covalent radii and 0.7 Å of both atoms' shortest: B–As 4.1 per nm² at 2.07–2.14 Å, B–Ga 8.2 per nm² at 2.08–2.40 Å, Ti–As 6.1 per nm² at 2.53–2.72 Å, Ti–Ga 4.1 per nm² at 2.74–2.79 Å", "structure": {"cell_A": [[0.0, 5.929, 0.0], [-8.257, 0.0, 0.0], [0.0, 0.0, 50.4]], "symbols": "In As Ga As In As Ga As In As Ga As In As Ga As In As Ga As In As Ga As In As Ga As In As Ga As In As Ga As In As Ga As In As Ga As In As Ga As B Ti B B Ti B B Ti B B Ti B B Ti B B Ti B B Ti B B Ti B B Ti B B Ti B B Ti B B Ti B B Ti B B Ti B B Ti B B Ti B B Ti B B Ti B B Ti B B Ti B B Ti B B Ti B B Ti B B Ti B", "substrate_atoms": 48, "positions_from_the_learned_potential_A": [[-4.13, 5.51, 8.1], [-2.07, 4.1, 7.46], [-2.06, 2.98, 9.66], [-4.13, 1.6, 9.71], [-4.13, 5.92, 11.8], [-2.06, 4.31, 11.77], [-2.06, 2.96, 13.85], [-4.13, 1.6, 13.85], [-4.13, 0.0, 15.91], [-2.06, 4.33, 15.91], [-2.06, 2.96, 17.98], [-4.13, 1.6, 17.98], [-4.13, 0.0, 20.04], [-2.06, 4.33, 20.04], [-2.06, 2.96, 22.1], [-4.13, 1.6, 22.1], [-4.13, 0.0, 24.17], [-2.06, 4.33, 24.17], [-2.01, 2.95, 26.19], [-4.12, 1.66, 26.23], [-4.12, 5.78, 28.07], [-2.04, 4.28, 28.26], [-2.33, 2.93, 30.29], [-3.81, 0.9, 30.45], [-0.01, 5.51, 8.1], [-6.2, 4.1, 7.46], [-6.19, 2.98, 9.66], [-8.26, 1.6, 9.71], [-8.26, 5.92, 11.8], [-6.19, 4.31, 11.77], [-6.19, 2.96, 13.85], [0.0, 1.6, 13.85], [0.0, 0.0, 15.91], [-6.19, 4.33, 15.91], [-6.19, 2.96, 17.98], [0.0, 1.6, 17.98], [0.0, 0.0, 20.04], [-6.19, 4.33, 20.04], [-6.19, 2.96, 22.1], [0.0, 1.6, 22.1], [0.0, 0.0, 24.17], [-6.19, 4.33, 24.17], [-6.24, 2.94, 26.21], [-0.01, 1.54, 26.29], [-8.24, 0.04, 28.45], [-6.22, 4.33, 28.26], [-6.1, 3.61, 30.63], [-8.15, 1.96, 30.4], [-2.22, 0.57, 42.94], [-0.55, 5.01, 42.63], [-2.85, 5.01, 42.46], [-3.93, 5.01, 40.98], [-2.15, 0.56, 40.62], [-4.49, 0.56, 40.31], [-1.45, 5.01, 38.94], [-3.79, 5.01, 38.61], [-2.0, 0.56, 38.27], [-3.1, 0.56, 36.92], [-1.31, 5.01, 36.58], [-3.65, 5.01, 36.24], [-0.62, 0.56, 34.9], [-2.97, 0.57, 34.55], [-1.18, 5.02, 34.22], [-2.25, 5.03, 32.8], [-0.46, 0.56, 32.57], [-2.76, 0.58, 32.18], [-6.35, 2.05, 42.94], [-4.68, 0.57, 42.63], [-6.98, 0.57, 42.46], [-8.06, 0.57, 40.98], [-6.28, 2.05, 40.62], [-0.36, 2.05, 40.31], [-5.58, 0.56, 38.94], [-7.92, 0.57, 38.61], [-6.13, 2.05, 38.27], [-7.23, 2.05, 36.92], [-5.44, 0.57, 36.57], [-7.78, 0.56, 36.25], [-4.75, 2.05, 34.88], [-7.09, 2.04, 34.55], [-5.31, 0.57, 34.19], [-6.38, 0.54, 32.78], [-4.61, 2.1, 32.52], [-6.94, 2.01, 32.18], [-2.22, 3.53, 42.94], [-0.55, 2.05, 42.63], [-2.85, 2.05, 42.46], [-3.93, 2.05, 40.98], [-2.15, 3.53, 40.62], [-4.49, 3.53, 40.31], [-1.45, 2.05, 38.94], [-3.79, 2.05, 38.61], [-2.0, 3.53, 38.27], [-3.1, 3.53, 36.92], [-1.31, 2.05, 36.58], [-3.65, 2.05, 36.24], [-0.62, 3.53, 34.89], [-2.96, 3.53, 34.55], [-1.17, 2.05, 34.22], [-2.27, 2.05, 32.88], [-0.48, 3.54, 32.53], [-2.79, 3.55, 32.22], [-6.35, 5.01, 42.94], [-4.68, 3.53, 42.63], [-6.98, 3.53, 42.46], [-8.06, 3.53, 40.98], [-6.28, 5.01, 40.62], [-0.36, 5.01, 40.31], [-5.58, 3.53, 38.94], [-7.92, 3.53, 38.61], [-6.13, 5.01, 38.27], [-7.23, 5.01, 36.92], [-5.44, 3.53, 36.58], [-7.78, 3.53, 36.25], [-4.75, 5.02, 34.87], [-7.09, 5.01, 34.56], [-5.3, 3.53, 34.21], [-6.45, 3.53, 32.89], [-4.6, 5.01, 32.49], [-6.98, 5.0, 32.18]], "relaxed_positions_A": [[-4.13, 5.51, 8.1], [-2.07, 4.1, 7.46], [-2.06, 2.98, 9.66], [-4.13, 1.6, 9.71], [-4.13, 5.92, 11.8], [-2.06, 4.31, 11.77], [-2.06, 2.96, 13.85], [-4.13, 1.6, 13.85], [-4.13, 0.0, 15.91], [-2.06, 4.33, 15.91], [-2.06, 2.96, 17.98], [-4.13, 1.6, 17.98], [-4.13, 0.0, 20.04], [-2.06, 4.33, 20.04], [-2.06, 2.96, 22.1], [-4.13, 1.6, 22.1], [-4.13, 0.0, 24.17], [-2.06, 4.33, 24.17], [-1.97, 2.95, 26.2], [-4.11, 1.67, 26.21], [-4.07, 5.8, 28.05], [-1.99, 4.31, 28.24], [-2.35, 2.95, 30.28], [-3.85, 0.94, 30.42], [-0.01, 5.51, 8.1], [-6.2, 4.1, 7.46], [-6.19, 2.98, 9.66], [-8.26, 1.6, 9.71], [-8.26, 5.92, 11.8], [-6.19, 4.31, 11.77], [-6.19, 2.96, 13.85], [0.0, 1.6, 13.85], [0.0, 0.0, 15.91], [-6.19, 4.33, 15.91], [-6.19, 2.96, 17.98], [0.0, 1.6, 17.98], [0.0, 0.0, 20.04], [-6.19, 4.33, 20.04], [-6.19, 2.96, 22.1], [0.0, 1.6, 22.1], [0.0, 0.0, 24.17], [-6.19, 4.33, 24.17], [-6.25, 2.93, 26.21], [0.01, 1.51, 26.32], [-8.19, 0.03, 28.55], [-6.17, 4.33, 28.24], [-6.02, 3.62, 30.61], [-8.14, 2.04, 30.37], [-2.27, 0.59, 42.94], [-0.59, 5.04, 42.62], [-2.9, 5.04, 42.46], [-3.97, 5.04, 40.98], [-2.19, 0.59, 40.62], [-4.53, 0.59, 40.31], [-1.49, 5.03, 38.93], [-3.83, 5.04, 38.61], [-2.04, 0.59, 38.27], [-3.14, 0.59, 36.91], [-1.35, 5.03, 36.57], [-3.69, 5.04, 36.23], [-0.65, 0.59, 34.87], [-3.0, 0.59, 34.53], [-1.22, 5.04, 34.2], [-2.27, 5.05, 32.79], [-0.49, 0.57, 32.55], [-2.78, 0.6, 32.16], [-6.4, 2.07, 42.94], [-4.72, 0.59, 42.62], [-7.02, 0.59, 42.46], [-8.1, 0.59, 40.98], [-6.32, 2.07, 40.62], [-0.4, 2.07, 40.31], [-5.62, 0.59, 38.93], [-7.96, 0.59, 38.61], [-6.17, 2.07, 38.27], [-7.27, 2.07, 36.91], [-5.47, 0.59, 36.57], [-7.82, 0.59, 36.24], [-4.78, 2.07, 34.86], [-7.13, 2.06, 34.53], [-5.34, 0.59, 34.17], [-6.41, 0.57, 32.76], [-4.63, 2.12, 32.52], [-6.97, 2.05, 32.16], [-2.27, 3.55, 42.94], [-0.59, 2.07, 42.62], [-2.9, 2.07, 42.46], [-3.97, 2.07, 40.98], [-2.19, 3.55, 40.62], [-4.53, 3.55, 40.31], [-1.49, 2.07, 38.93], [-3.83, 2.07, 38.61], [-2.04, 3.55, 38.27], [-3.14, 3.55, 36.91], [-1.35, 2.07, 36.57], [-3.69, 2.07, 36.24], [-0.65, 3.55, 34.87], [-2.99, 3.56, 34.53], [-1.2, 2.07, 34.2], [-2.3, 2.07, 32.86], [-0.51, 3.57, 32.53], [-2.82, 3.57, 32.21], [-6.4, 5.03, 42.94], [-4.72, 3.55, 42.62], [-7.02, 3.55, 42.46], [-8.1, 3.55, 40.98], [-6.32, 5.03, 40.62], [-0.4, 5.03, 40.31], [-5.62, 3.55, 38.93], [-7.96, 3.55, 38.61], [-6.17, 5.03, 38.27], [-7.27, 5.03, 36.91], [-5.48, 3.55, 36.56], [-7.82, 3.55, 36.24], [-4.78, 5.04, 34.84], [-7.12, 5.04, 34.54], [-5.34, 3.55, 34.19], [-6.47, 3.55, 32.85], [-4.63, 5.05, 32.5], [-7.01, 5.03, 32.16]], "largest_force_eV_per_A": 0.073}, "notes_on_the_results": {"warnings": ["The Fermi level has reached r²SCAN's own conduction band, whose carriers hold it back, so the barriers are less sure. The edges are read just behind the relaxed atoms.", "A negative barrier's size isn't reliable, since the edges were corrected after the charge had settled, and the k-mesh misses the band's extremum. It means that there is little or no barrier, and that the other is about the gap."]}, "run_times": ["structure search with the learned potential PET-MAD and D3 (120 atoms): 119 s on 16 vCPUs (Intel Xeon).", "r²SCAN+rVV10 potentials and edges of a bulk crystal in our DFT code (4 atoms): 6 s on 16 vCPUs (AMD EPYC).", "HSE06 band edges of a bulk crystal in our DFT code (4 atoms): 7 s on 16 vCPUs (AMD EPYC).", "r²SCAN+rVV10 relaxation of a slab in our DFT code, 5 runs (48 to 120 atoms): 41 to 429 s each on 16 vCPUs (AMD EPYC, Intel Xeon).", "r²SCAN+rVV10 single point of a slab in our DFT code, 5 runs (48 to 120 atoms): 59 to 294 s each on 16 vCPUs (Intel Xeon)."]}